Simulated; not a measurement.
{"property": "segregation of a dopant, solute or vacancy to a planar fault", "host": "GaSb", "host_structure": "zinc-blende", "fault": "antiphase boundary on (1 1 0)", "guest": "Be on a site of Ga, at a charge of −1", "series": ["Guests on sites of Ga at the antiphase boundary on (1 1 0) in zinc-blende GaSb"], "definition": "A segregation energy is that of the cell with the guest at a site, less that with it at the reference, 7.6 Å from the fault's middle. A negative one means that the fault binds the guest. The two elements change places across the boundary, so that as built like atoms bond, as many of each. The cell has a uniform background of opposite charge, and no free carriers. The record is for this charge alone, which needn't be the stable one.", "method": "r²SCAN in VASP 6.6.1, with plane waves and PAW, in a fixed periodic cell of 128 sites, in which the faults lie 17 Å apart and the guest 10.6 Å from its images. The learned potential PET-MAD, which knows no charge, relaxed 16 starts, with the guest or its neighbours pushed off each site. r²SCAN relaxed every atom, from each ideal site, shaken and without symmetry. It took the PAW files Sb_GW, Ga and Be, and our own optimiser moved the atoms. Any Bader charges are critic2's, on VASP's grid, and any moments are within the PAW spheres. The plane waves had a cutoff of 350 eV, with Gaussian smearing of 0.01 eV, and energies are taken to zero width. The k-mesh was 2×2×1, shifted off Γ. Each final structure was run with and without spin, unless it had closed shells and a gap of over 0.4 eV, and the lower state kept. HSE06 and PBEsol repeated the main sites as single points on r²SCAN's structures, at 350 and 350 eV. The structures were scaled by 0.999 for PBEsol, which brings the pure host to that functional's own volume. HSE06 began from r²SCAN's spin, at the one k-point (¼, ¼, ¼) and with a coarser grid for the orbitals, and its energies add r²SCAN's change from those to its own mesh and grid. There is no spin–orbit coupling, and no vibration or temperature. Neighbours are listed out to 3.24 Å, or to 1.22 times the nearest one's distance if that is more. The clean fault's and the perfect crystal's values are from smaller cells, with their own meshes and cutoffs. VASP's warning BRMIX is harmless where it comes from starting a charged cell with neutral atoms' densities.", "known_errors": "No segregation energy has been checked against a measurement. Wider or longer cells moved ten guests' energies by 0.003 eV (3%) on average, and at most by 0.019. A search with about three times the starts, and harder shakes, changed one of 32 cases drawn at random by over 0.01 eV: an interstitial H, by 0.08. None of those guests had a lone pair. Any checks and tests that are quoted were made in another program, our DFT code, on like cells. On 33 cases in semiconductors, the two programs' segregation energies differed on average by 0.005 eV (2%) in r²SCAN and 0.004 (2%) in HSE06, and at most by 0.04 of 1.5 eV.", "segregation_energy_on_the_site_nearest_the_fault's_middle_eV": {"r2SCAN": 0.196, "HSE06": 0.199, "PBEsol": 0.165}, "agreement": "The methods agree on the sign. They span 0.034, or 18% of their mean size.", "lowest_site_near_the_fault": {"height_ang": -3.27, "segregation_energy_eV": {"r2SCAN": -0.014, "HSE06": -0.014, "PBEsol": -0.013}}, "sites": [{"height_ang": -0.99, "segregation_energy_eV": {"r2SCAN": 0.196, "HSE06": 0.199, "PBEsol": 0.165}, "r2SCAN": {"without_the_guest": {"neighbours_ang": "1 Ga at 2.433, 3 Sb at 2.671"}, "neighbours_ang": "1 Ga at 2.275, 2 Sb at 2.470, 1 Sb at 2.475", "move_off_the_site_ang": 0.14, "bader_charge_e": 1.4, "gap_on_a_mesh_that_misses_the_band_edges_eV": 1.02}}, {"height_ang": -3.27, "segregation_energy_eV": {"r2SCAN": -0.014, "HSE06": -0.014, "PBEsol": -0.013}, "r2SCAN": {"without_the_guest": {"neighbours_ang": "2 Sb at 2.652, 1 Sb at 2.658, 1 Sb at 2.670"}, "neighbours_ang": "2 Sb at 2.480, 1 Sb at 2.485, 1 Sb at 2.493", "move_off_the_site_ang": 0.0, "bader_charge_e": 1.4, "gap_on_a_mesh_that_misses_the_band_edges_eV": 1.07}}, {"height_ang": -5.43, "segregation_energy_eV": {"r2SCAN": 0.0}, "r2SCAN": {"without_the_guest": {"neighbours_ang": "4 Sb at 2.655"}, "neighbours_ang": "4 Sb at 2.482", "move_off_the_site_ang": 0.02, "bader_charge_e": 1.4, "gap_on_a_mesh_that_misses_the_band_edges_eV": 1.11}}, {"height_ang": -7.59, "role": "the reference", "stands_at_eV": 0.0, "r2SCAN": {"without_the_guest": {"neighbours_ang": "4 Sb at 2.656"}, "neighbours_ang": "4 Sb at 2.484", "move_off_the_site_ang": 0.01, "bader_charge_e": 1.4, "gap_on_a_mesh_that_misses_the_band_edges_eV": 1.15}}], "clean_fault_r2SCAN": {"energy_mJ_per_m2": 201, "expansion_along_the_normal_ang": 0.016, "volume_for_each_site_ang3": 28.86}, "perfect_crystal_r2SCAN": {"space_group": "F-43m (216)", "unstrained_cell_to_which_the_indices_refer": {"a_ang": 6.133, "b_ang": 6.133, "c_ang": 6.133, "alpha": 90.0, "beta": 90.0, "gamma": 90.0}, "bulk_modulus_at_fixed_shape_and_sites_GPa": 54, "unstrained_gap_on_its_own_denser_mesh_eV": 0.44}, "structures_r2SCAN": {"about": "The atoms are those nearest the guest, in Å from it, with z along the fault's normal.", "cell_ang": [[8.673, -6.133, 0.0], [8.673, 6.133, 0.0], [0.0, 0.0, 34.724]], "at_a_height_of_-0.99_ang": ["Be 0.000 0.000 0.000", "Ga -0.001 -1.356 1.827", "Sb 2.051 1.373 -0.068", "Sb -2.052 1.373 -0.068", "Sb -0.002 -1.424 -2.024", "Ga 2.131 -2.996 -2.149", "Ga -2.134 -2.996 -2.148", "Sb -0.001 -0.129 4.263", "Ga -0.001 -0.018 -4.270", "Ga 4.295 -0.068 0.110", "Ga -4.296 -0.066 0.110", "Ga 2.171 3.069 -2.119", "Ga -2.172 3.069 -2.119", "Sb 2.115 -3.025 2.238", "Sb -2.117 -3.025 2.238", "Sb 2.164 3.044 2.225", "Sb -2.165 3.044 2.225"], "at_the_reference": ["Be 0.000 0.000 0.000", "Sb -0.001 -1.447 -2.018", "Sb 2.033 1.425 -0.003", "Sb -2.034 1.425 -0.004", "Sb -0.001 -1.449 2.019", "Ga 0.000 -0.009 4.243", "Ga -0.001 -0.038 -4.259", "Ga -2.168 3.026 2.103", "Ga -2.125 -3.031 2.140", "Ga 2.122 -3.032 2.142", "Ga 2.167 3.027 2.103", "Ga -2.125 -3.029 -2.146", "Ga 2.123 -3.029 -2.146", "Ga 2.167 3.030 -2.108", "Ga -2.168 3.030 -2.109", "Ga 4.290 0.031 0.000", "Ga -4.292 0.032 0.000"]}, "run_times": ["r²SCAN relaxation of the perfect crystal, in VASP (2 atoms): 129 s on 16 vCPUs (AMD EPYC).", "a search of a boundary's structures on the learned potential PET-MAD (32 atoms): 47 s on 16 vCPUs (AMD EPYC).", "r²SCAN relaxation of a fault, with single points of it and of the perfect crystal, in VASP (32 atoms): 2,581 s on 32 vCPUs (AMD EPYC).", "a search of a guest's sites and forms on the learned potential PET-MAD (128 atoms): 60 s on 16 vCPUs (AMD EPYC).", "r²SCAN runs of the wide cell without a guest, in VASP, 2 runs (128 atoms): 557 to 2,312 s each on 32 vCPUs (AMD EPYC).", "r²SCAN relaxation and single point of a guest at one site, in VASP, 4 runs (128 atoms): 832 to 1,461 s each on 32 vCPUs (AMD EPYC, Intel Xeon).", "HSE06 single points on r²SCAN's structures, in VASP, 3 runs (128 atoms): 1,048 to 1,882 s each on 32 vCPUs (AMD EPYC).", "PBEsol search for the perfect crystal's volume, in VASP (2 atoms): 32 s on 16 vCPUs (AMD EPYC).", "PBEsol single points on r²SCAN's structures, in VASP, 3 runs (128 atoms): 154 to 197 s each on 32 vCPUs (AMD EPYC)."]}